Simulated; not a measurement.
{"property": "nucleation of a metal on a surface: a small cluster, flat against heaped", "metal": "Al", "atoms": 5, "substrate": "bare α-Al₂O₃(0001)", "series": ["Al clusters on bare α-Al₂O₃(0001), by the number of atoms", "Clusters of 5 atoms on bare α-Al₂O₃(0001), by the metal", "Clusters of 5 Al atoms, by the substrate"], "slab": "The slab was cut from the bulk crystal, with 4 Al–O₃–Al layers, of which the lowest is held. Its back is bare and relaxed. Its cell has 140 atoms.", "method": "Plane-wave PAW DFT, with a dipole correction, a 2×2 k-mesh and 0.03 eV of Gaussian smearing, from which the energies are extrapolated to none. r²SCAN+rVV10 (cutoff 570 eV) chose the structures. PBEsol (510 eV) and rev-vdW-DF2 (510 eV) relaxed those again wherever they give a value, with no wider search. All are on r²SCAN+rVV10's lattice. In the DFT code each final energy had a search for lower electronic states with collinear spins, which doesn't try every magnetic order. There is no spin–orbit, zero-point or thermal term, and no vibrations were calculated. The free atom is in each method's lowest state, which needn't be the real atom's.", "search": "The learned potentials PET-MAD-S v1.6.0 and PET-OMat-S v1.0.0 (with D3) and a third one relaxed 470 random, grown and altered starts, and any that split or came within 4.3 Å of its periodic image was dropped. r²SCAN+rVV10 at 450 eV on a 1×1 k-mesh shifted off Γ began to relax 20 of their low structures, and went on with 7, of which 3 had the full settings. A potential also chose some of the relaxations' steps, but every structure here ends on DFT's own forces (at most 0.06 eV/Å, or 0.08 in the other relaxed methods).", "definitions": "A cluster is heaped if an atom sits on top of others, or stands over 1.2 Å above one and clearly further from the slab, so an upright one counts. Any other is called flat, and can be tilted, puckered or even three-dimensional. Either may be a saddle. One under which a bond of the slab has parted counts apart, as reacted. Reactions, alloying and defects weren't searched for. But for their difference, the energies are of the lower of flat and heaped, and a positive binding is a gain.", "known_errors": "This method missed our own marks against measurements. In r²SCAN+rVV10, dimers' binding on metals had a median error of 47% (0.09 eV; always guessing the measured median gives 34%), too strong in 6 of 14, with the right sign in 10 of 11 changes over 0.1 eV. Lone atoms' binding, nearly all on metals, had a median error of 26% (0.53 eV; always guessing the measured median gives 15%), too strong in 21 of 26, with the right sign in 48 of 62 changes over 0.1 eV. Whether the flat cluster of six is the lower gave the observed wetting in 50 of 59 pairs, and wrongly said 'wets' in 9 and 'does not wet' in 0, while guessing that metals alone are wetted gets 50. No nitride, silica or passivated face was among these. A search of twice the effort from another seed, on 25 random pairs of this sort, ended over 0.1 eV lower for 8 of 129 structures and as much higher for 1 (by at most 1.2 eV, or 11% of that one's binding against free atoms). It found 6 forms that the first hadn't, and missed 3. With a denser mesh (and a metal one layer thicker) or a wider sheet, the binding per atom of 12 clusters of four against free atoms moved by at most 0.09 eV (2%). Heaped less flat moved by at most 0.11 eV (10% of its mean size), but for one case whose new search missed the lowest heap, by 2.0 eV.", "note": "Its flat form's atoms differ in height by 1.9 Å, so that form isn't a level layer.", "energies_eV": {"heaped less flat, for the whole cluster (positive if flat is lower)": {"r²SCAN+rVV10": -0.08, "PBEsol": -0.14, "rev-vdW-DF2": -0.1}, "binding per atom, against lone adatoms": {"r²SCAN+rVV10": 0.41, "PBEsol": 0.54, "rev-vdW-DF2": 0.38}, "binding of the last atom, against a lone adatom": {"r²SCAN+rVV10": 0.88, "PBEsol": 0.89, "rev-vdW-DF2": 0.68}, "energy per atom over the bulk metal": {"r²SCAN+rVV10": 0.44, "PBEsol": 0.53, "rev-vdW-DF2": 0.34}, "binding per atom, against free atoms": {"r²SCAN+rVV10": 3.29, "PBEsol": 3.28, "rev-vdW-DF2": 3.0}, "binding against two clusters, of 3 and 2 atoms": {"r²SCAN+rVV10": 1.66, "PBEsol": 1.68, "rev-vdW-DF2": 1.35}}, "agreement_on_the_sign": {"heaped less flat, for the whole cluster (positive if flat is lower)": "all 3 methods agree", "binding per atom, against lone adatoms": "all 3 methods agree"}, "structures_in_r²SCAN+rVV10": {"surface_cell_ang": [[12.58, 0.0], [-6.29, 10.89]], "flat": {"shape": "three-dimensional", "raised_atoms": 0, "distances_between_neighbours_ang": [2.58, 2.6, 2.66, 2.66, 2.67, 2.68, 3.25], "each_atom's_nearest_in_the_slab_ang": ["Al 2.55", "Al 2.62, O 2.82", "O 1.85, O 1.88, O 1.89", "O 1.89, O 1.91, O 1.97", "Al 2.68"], "heights_over_the_clean_slab's_highest_atom_but_H_ang": [2.86, 2.5, 1.03, 1.15, 2.93], "largest_move_of_a_slab_atom_but_H_ang": 0.58, "atoms'_Hirshfeld_moments_muB": [0.4, 0.1, 0.0, 0.1, -0.3], "moment_of_the_cell_muB": 1.0, "highest_filled_and_lowest_empty_level_on_the_mesh_from_the_vacuum_eV": [-4.57, -3.25], "binding_within_the_cluster_lifted_off_and_frozen_eV": 8.54, "binding_of_that_frozen_cluster_to_the_slab_eV": 7.84, "distance_to_its_periodic_image_ang": 8.3, "atoms_from_its_middle_ang": ["Al 0.87 -0.72 0.77", "Al -1.62 0.13 0.41", "Al 1.94 0.92 -1.06", "Al -1.48 -2.15 -0.95", "Al 0.29 1.81 0.84"], "nearest_slab_atoms_ang": ["O 1.78 2.39 -2.19", "O 0.98 -0.03 -2.37", "O -0.13 -2.64 -2.18", "O 3.41 0.46 -2.15", "O -2.60 -3.07 -2.20", "O -1.75 -0.73 -2.28", "Al 1.26 -1.69 -1.55", "Al -3.32 -0.01 -1.58", "Al 2.02 0.93 -3.68", "Al 0.17 3.05 -1.53", "Al -1.52 -2.13 -3.63", "Al -2.40 -4.78 -1.59", "O -0.97 1.97 -2.32", "Al 4.82 1.44 -2.67", "Al -0.63 0.45 -3.15"]}, "heaped": {"shape": "three-dimensional", "raised_atoms": 1, "distances_between_neighbours_ang": [2.56, 2.59, 2.6, 2.66, 2.78, 2.78, 3.02], "each_atom's_nearest_in_the_slab_ang": ["Al 2.54", "O 1.87, O 1.88, O 1.90", "O 2.45, Al 2.49", "O 1.89, O 1.93, O 1.96", "Al 2.75"], "heights_over_the_clean_slab's_highest_atom_but_H_ang": [2.72, 1.04, 2.25, 1.15, 3.01], "largest_move_of_a_slab_atom_but_H_ang": 0.57, "atoms'_Hirshfeld_moments_muB": [0.3, 0.0, 0.1, 0.2, -0.3], "moment_of_the_cell_muB": 1.0, "highest_filled_and_lowest_empty_level_on_the_mesh_from_the_vacuum_eV": [-4.58, -3.3], "binding_within_the_cluster_lifted_off_and_frozen_eV": 8.59, "binding_of_that_frozen_cluster_to_the_slab_eV": 7.88, "distance_to_its_periodic_image_ang": 8.5, "atoms_from_its_middle_ang": ["Al -0.94 -0.39 0.68", "Al -1.08 1.82 -0.99", "Al 1.67 -0.52 0.21", "Al -0.24 -2.58 -0.88", "Al 0.60 1.67 0.98"], "nearest_slab_atoms_ang": ["O 0.20 1.46 -2.30", "O -2.28 1.01 -2.20", "O 1.11 -3.15 -2.07", "O -1.40 3.34 -2.08", "O -0.58 -1.27 -2.26", "O -1.36 -3.61 -2.13", "O 2.10 -0.56 -2.20", "Al 2.53 -2.14 -1.48", "Al -2.18 -0.66 -1.52", "Al -1.13 1.91 -3.62", "Al -0.29 -2.70 -3.57", "Al 1.58 2.42 -1.48", "Al -1.15 -5.32 -1.52", "Al -2.94 4.11 -2.56", "Al 0.62 -0.15 -3.10"]}}, "lone_adatom": {"binding_against_the_free_atom_eV": {"r²SCAN+rVV10": 2.89, "PBEsol": 2.74, "rev-vdW-DF2": 2.62}, "in_r²SCAN+rVV10": {"each_atom's_nearest_in_the_slab_ang": ["O 1.91, O 1.94, O 1.94"], "heights_over_the_clean_slab's_highest_atom_but_H_ang": [1.12], "largest_move_of_a_slab_atom_but_H_ang": 0.57, "bader_charge_e": 1.33, "atoms'_Hirshfeld_moments_muB": [-0.1], "moment_of_the_cell_muB": 1.0, "highest_filled_and_lowest_empty_level_on_the_mesh_from_the_vacuum_eV": [-4.28, -2.57]}}, "free_atom's_unpaired_electrons": {"r²SCAN+rVV10": 1.0, "PBEsol": 1.0, "rev-vdW-DF2": 1.0, "HSE06+D3(BJ)": 1.0}, "bulk_metal_cohesive_energy_eV": {"r²SCAN+rVV10": 3.74, "PBEsol": 3.81, "rev-vdW-DF2": 3.35}, "clean_slab_in_r²SCAN+rVV10": {"band_edges_from_the_vacuum_on_a_3x3_mesh_through_Gamma_eV": [-6.64, -1.28]}, "other_runs": "Those of the lone adatom, the clean slab and the other references are in this pair's record of two atoms, and each smaller cluster's in its own.", "run_times": ["relaxations with a learned potential, and not DFT, 5 runs (145 atoms): 2 to 35 s each on one shared H100.", "search for a cluster's structures on the learned potential PET-MAD-S v1.6.0 (145 atoms): 934 s on 8 vCPUs (AMD EPYC).", "search for a cluster's structures on the learned potential PET-OMat-S v1.0.0 (145 atoms): 749 s on 8 vCPUs (AMD EPYC).", "r²SCAN+rVV10 points of a first look at a cluster, in the DFT code, 8 runs (145 atoms): 75 to 287 s each on 8 vCPUs (AMD EPYC, Intel Xeon).", "r²SCAN+rVV10 points of a first look at a cluster (first steps chosen on PET-OMat-S v1.0.0, corrected to them), in the DFT code, 7 runs (145 atoms): 117 to 282 s each on 8 vCPUs (AMD EPYC, Intel Xeon).", "r²SCAN+rVV10 points of a first look at a cluster (first steps chosen on PET-MAD-S v1.6.0, corrected to them), in the DFT code, 5 runs (145 atoms): 105 to 321 s each on 8 vCPUs (AMD EPYC, Intel Xeon).", "r²SCAN+rVV10 points that relax a cluster, in the DFT code, 3 runs (145 atoms): 147 to 192 s each on 8 vCPUs (AMD EPYC).", "r²SCAN+rVV10 points that relax a cluster (first steps chosen on PET-OMat-S v1.0.0, corrected to them), in the DFT code, 3 runs (145 atoms): 233 to 337 s each on 8 vCPUs (AMD EPYC, Intel Xeon).", "r²SCAN+rVV10 points that relax a cluster (first steps chosen on PET-MAD-S v1.6.0, corrected to them), in the DFT code (145 atoms): 138 s on 8 vCPUs (AMD EPYC).", "r²SCAN+rVV10 points that relax a cluster, with the search for lower states, in the DFT code, 3 runs (145 atoms): 480 to 1,017 s each on 16 vCPUs (AMD EPYC, Intel Xeon).", "PBEsol points that relax a cluster, with the search for lower states, in the DFT code, 2 runs (145 atoms): 383 to 776 s each on 16 vCPUs (Intel Xeon).", "rev-vdW-DF2 points that relax a cluster, with the search for lower states, in the DFT code, 2 runs (145 atoms): 212 to 266 s each on 16 vCPUs (AMD EPYC).", "r²SCAN+rVV10 single points of a cluster lifted off its slab, with the search for lower states, in the DFT code, 2 runs (5 atoms): 152 to 269 s each on 8 vCPUs (AMD EPYC, Intel Xeon)."]}